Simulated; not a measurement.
{"formula": "Y3Au2Al3", "space_group": "P-62m", "property": "orbital make-up of the electronic states", "method": {"name": "r²SCAN, with Löwdin's projections of the states", "program": "our DFT code", "known_error": "In our tests on 61 crystals, our DFT code and VASP agreed within 0.05 eV on a centre and 1 point on a share nine times in ten, but another choice of orbitals often changes a share by 10 to 60% of itself, and typically moves a centre by 0.1 eV, or by 0.3 for an early metal's d and 0.7 for a metal's p."}, "notes": ["Our DFT code projects the states on free atoms' orbitals, made orthogonal by Löwdin's method, and our own script averages over energy, so counts and shares are approximate.", "A shell's centre is the mean energy of the middle 80% of its filled states, over all its element's atoms, and its marks are the means around their 10% and 90% points. Its count includes its share of the bonds, so a formally empty shell has one too.", "Energies are from the Fermi level, and states are counted down to −12 eV, or −17 for Y 4d and Al 3p. A shell may have gaps between its marks, so its centre is a mean and needn't be a level. Weight in a distant band can pull a mark far out, and the centre too.", "Densities of states are of both spins, and are converged to about 5%, except beside narrow peaks and in dips. Those at the Fermi level are averaged over about 0.1 eV, so beside a steep edge they take in its tail.", "The rest of the states lies in shells that aren't named, such as most elements' outer s, or in no orbital, as between the atoms. Most metals' empty p shells aren't projected on, so their neighbours' counts and shares take in part of that weight.", "The d shell of Y is wide enough to take in part of the neighbours' states, so its weight in the filled states and at the Fermi level can be too high.", "These states are calculated without spin–orbit coupling, which would split Au 5d."], "values": {"filled_shells": {"Y 4d": {"electrons_per_atom": 2.1, "centre_eV": -2.42, "lower_mark_eV": -6.0, "upper_mark_eV": -0.3}, "Au 5d": {"electrons_per_atom": 9.5, "centre_eV": -5.44, "lower_mark_eV": -6.0, "upper_mark_eV": -4.6}, "Al 3p": {"electrons_per_atom": 2.3, "centre_eV": -2.36, "lower_mark_eV": -6.0, "upper_mark_eV": -0.4}}, "states_at_the_fermi_level_per_eV_per_atom": 0.56, "mean_states_per_eV_per_atom_in_ranges_from_the_fermi_level": {"−1.5 to 0 eV": 0.6, "−0.3 to 0 eV": 0.62, "0 to 0.3 eV": 0.54, "0 to 1.5 eV": 0.58}, "shares_at_the_fermi_level_percent": {"Y 4d": 50, "Al 3p": 30, "Au 5d": 3, "the rest": 16}, "states_at_the_fermi_level_per_eV_per_atom_of_its_element": {"Y 4d": 0.75, "Au 5d": 0.076, "Al 3p": 0.45}}, "structure": {"cell": {"a": 7.278, "c": 3.915}, "sites": [["Y", "3f", 0.3971, 0, 0], ["Au", "2d", "1/3", "2/3", 0.5], ["Al", "3g", 0.77, 0, 0.5]], "relaxed_in": "r²SCAN", "starting_structure": "a guess, made by putting other elements into a known structure and scaling its cell"}, "ground_state": {"method": "r²SCAN", "program": "our DFT code", "energy_above_hull_meV_per_atom": 132, "magnetic_order": "none"}, "notes_on_the_results": {"notes": ["Within 1.5 eV of the Fermi level the density of states, per eV and atom and averaged over about 0.1 eV, is highest (0.78) at −1.40 eV. Within 1.5 eV of the Fermi level it is lowest (0.49) at −1.20 eV."]}, "run_times": {"this_property": ["Our DFT code, r²SCAN single point with density of states (8 atoms, 324 k-points, 2,057-point k-mesh for the density of states): 53 s on 4 vCPUs (AMD EPYC)."]}}